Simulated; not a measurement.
{"formula": "Ra2SrOsO6", "space_group": "I4/m", "property": "plasma frequency and Fermi velocity", "method": {"name": "r²SCAN", "program": "The DFT code and BoltzTraP2 26.3.1", "known_error": "In our tests on 28 metals, its plasma frequencies missed the measured ones by 13% in the median and were mostly too high, most of all in the magnets Fe and FeSn, at 1.7 and 2.6 times the measured."}, "notes": ["BoltzTraP2 interpolated the bands from 962 irreducible k-points. The sums over the Fermi surface are at 300 K, without spin–orbit coupling, averaged over magnetic domains. The plasma frequency is Drude's, unscreened. All electrons are taken to have one mean free path λ, which isn't calculated. Correlations that make electrons heavier are left out.", "These are the figures of the magnetic order that is given, and can change much with that order.", "The remaining notes are on the crystal's structure and ground state.", "Nearly all the compounds of Ra from which the hull is built are copies of like elements' compounds, so a missing competing phase is likelier than usual.", "Without a U, r²SCAN can turn an insulating oxide or halide with moments into a metal.", "The magnetic orders were compared without spin–orbit coupling, which is strong on Os, and can change which is lowest.", "r²SCAN can give a metal moments that are too large, or that the real one lacks, and can choose the wrong order."], "caution": "Some of these results are doubtful; see the notes after them.", "structure": {"cell": {"a": 6.116, "c": 8.649}, "sites": [["Ra", "4d", 0, 0.5, 0.25], ["Sr", "2a", 0, 0, 0], ["Os", "2b", 0, 0, 0.5], ["O", "4e", 0, 0, 0.2778], ["O", "8h", 0.2754, 0.2801, 0]], "relaxed_in": "r²SCAN", "starting_structure": "a guess, made by putting other elements into another crystal's structure, with its cell estimated from like compounds, by learned potentials and a fit to DFT's volumes"}, "values": {"plasma_frequency_eV": 0.79, "rms_fermi_velocity_1e5_m_per_s": 0.86, "resistivity_times_mean_free_path_1e-16_ohm_m2": 77.1}, "ground_state": {"method": "r²SCAN", "program": "dft", "energy_above_hull_meV_per_atom": 0, "magnetic_order": "antiferromagnetic"}, "notes_on_the_results": {"notes": ["On their own k-mesh, these sums have 0.52 states per eV and atom at the Fermi level.", "The resistivity times λ is 77.0 × 10⁻¹⁶ Ω m² in the ab plane and 77.3 along c, with a harmonic mean of 77.1.", "A plasma frequency under 0.2 eV may be mostly the k-mesh's noise.", "The remaining notes are on the crystal's structure and ground state.", "The crystal's structure is within 0.1 Å of space group Fm-3m.", "In its magnetic order, a distortion strains the crystal by up to 0.2% and shifts atoms by up to 0.02 Å, which is averaged out in the structure that is given.", "Spin–orbit coupling takes the ground state's density of states at the Fermi level from 0.55 to 0.41 per eV per atom."]}, "run_times": {"this_property": ["r²SCAN single point with band energies, 6 runs (20 atoms, 256 k-points, spin-polarised): from 2.2 min (bands at 331 k-points) to 4.3 min (bands at 481 k-points) on 16 vCPUs, summing to 20 min.", "BoltzTraP2, band interpolation and Boltzmann transport, 3 runs (20 atoms, 6 bands): from 3 s (132 irreducible k-points) to 5 s (962 irreducible k-points) on 4 vCPUs (Intel Xeon), summing to 11 s.", "Together these used 5.3 vCPU-hours."]}}